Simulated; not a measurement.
{"material": "P6₃/mmc CuAlO₂(10-10) on Fm-3m BaO(100)", "family": "junctions of semiconductors and insulators", "design": {"substrate": "BaO", "film": "CuAlO2 P6_3/mmc", "fit": 1}, "method": "One abrupt interface between two stoichiometric slabs in vacuum, at 0 K, with the film strained to the substrate. Indices are on the axes of each space group's standard setting. Each crystal was relaxed beforehand in r²SCAN+rVV10 in VASP. The learned potential PET-MAD ranked its faces and endings, and with D3 chose the arrangement, and but for magnetic metals and some other magnets set the film's thinning and inner displacements and each slab's far face, which DFT holds as they are. r²SCAN+rVV10 in our DFT code (PAW, 480 eV, dipole correction) relaxed up to 6 Å on each side of the interface, and the same atoms of each slab alone, for up to three pairs of endings. The values are those of the pair with the highest work of separation less the cost of its two cuts, which is the potential's less what the bare slabs gain in DFT. Band edges are those of the unstrained bulk crystals in HSE06, plus any spin–orbit shift from r²SCAN in VASP, lined up by the atoms' potentials in each slab's middle, and followed to the interface along any field there.", "check_against_measurements": {"summary": "The valence offsets were compared with published measurements on 103 pairs, whatever face was measured, and the conduction offsets on 40, many of them derived from measured gaps. They were 0.91 and 0.93 eV off (root mean square). Half of the valence offsets were within 0.38 eV, but 19 missed by over 1 eV, and the worst by 3.9 eV. Sorted afterwards, those with a face that is said to be made neutral by a partly filled plane, or with a warning of a field, did no better than predicting no change, and those with a gap of over 6 eV were about 1.2 eV off. The work and the dipole are unchecked. About a fifth of the library was added after this comparison: most of its magnets, ordered alloys and semimetals, every crystal of over 24 atoms, and those with Pr, Nd or a noble gas.", "properties": {"valence offset": {"bar": "missed, with a mean error in a change of 0.92 eV, against a bar of 0.35 and 1.76 for predicting no change", "least_change_taken_as_resolved": "0.95 eV"}, "conduction offset": {"bar": "missed, with a mean error in a change of 0.70 eV, against a bar of 0.35 and 1.42 for predicting no change", "least_change_taken_as_resolved": "0.95 eV"}}}, "known_limit": "Our DFT code often warns that a k-mesh, which is shifted off Γ, lacks the crystal's symmetry. For 107 bulk crystals with that warning, the HSE06 gaps were within 0.1 eV of VASP's. Its effect on the slabs is untested.", "warnings": ["Nothing tests how far the two crystals would react in time, or whether this interface could be grown. Other faces, endings or oxygen contents can give very different values."], "substrate": {"formula": "BaO", "space_group": "Fm-3m", "lattice_lengths_A": [5.516, 5.516, 5.516], "face": "(100)", "cells_in_the_ending": 1, "outer_planes_before_relaxing": "BaO, BaO at 2.8 Å", "on_the_relaxed_bare_face": "each element's outermost atom lies at a depth of 0.0 Å for Ba and 0.1 Å for O", "hse06_gap_eV": 3.23, "r2scan_rvv10_gap_without_spin_orbit_coupling_eV": 2.27, "spin_orbit_coupling_included": true, "bare_ionisation_energy_eV": 4.07, "bare_electron_affinity_eV": 0.84}, "film": {"formula": "CuAlO2", "space_group": "P6_3/mmc", "lattice_lengths_A": [2.834, 2.834, 11.297], "face": "(10-10)", "cells_in_the_ending": 1, "outer_planes_before_relaxing": "CuO₂, Al₂ at 0.8 Å, CuO₂ at 1.6 Å, CuO₂ at 2.5 Å", "on_the_relaxed_bare_face": "each element's outermost atom lies at a depth of 0.0 Å for Cu, 0.0 Å for O and 0.9 Å for Al", "note": "The lattice lengths are the unstrained crystal's, and the bare levels the strained film's.", "hse06_gap_eV": 3.5, "r2scan_rvv10_gap_without_spin_orbit_coupling_eV": 2.26, "spin_orbit_coupling_included": true, "bare_ionisation_energy_eV": 6.4, "bare_electron_affinity_eV": 2.9}, "fit": "2 cells of CuAlO₂(10-10) on 4 of BaO(100), with [1-210] along [001], in 60.9 Å² and 184 atoms; the film is strained by −2.3% and −2.7% in the plane and +1.3% along its normal", "values": {"valence_offset_eV": -1.3, "conduction_offset_eV": -1.02, "work_of_separation_J_per_m2": 0.49, "shortest_distance_across_A": 1.96, "interface_dipole_eV": 1.03, "alignment": "staggered (type II), with the lower conduction edge in CuAlO₂ and the higher valence edge in BaO"}, "standard_errors": {}, "definitions": {"valence_offset_eV": "The film's valence edge less the substrate's.", "conduction_offset_eV": "The film's conduction edge less the substrate's.", "work_of_separation_J_per_m2": "The energy to part the interface into two relaxed slabs, with the film still strained.", "shortest_distance_across_A": "The shortest distance between an atom of the substrate and one of the film.", "interface_dipole_eV": "How far joining raises the film's levels against the substrate's, from where a common vacuum level puts them."}, "search": ["the learned potential PET-MAD, with D3's dispersion, relaxed 32 placings, and has a work of separation of 0.58 J/m² for this one", "BaO ends, before relaxing and in one cell of its face, in BaO, BaO at 2.8 Å", "CuAlO₂ ends, before relaxing and in one cell of its face, in CuO₂, Al₂ at 0.8 Å, CuO₂ at 1.6 Å, CuO₂ at 2.5 Å"], "other_endings": [], "bonding": "shortest distance across 1.96 Å (Cu–O, the film's atom first); contacts within 1.17 times their covalent radii and 0.7 Å of both atoms' shortest: Cu–O 1.6 per nm² at 1.96 Å, O–Ba 3.3 per nm² at 2.90 Å, Cu–Ba 1.6 per nm² at 3.08 Å", "structure": {"cell_A": [[3.901, 3.901, 0.0], [-7.801, 7.801, 0.0], [0.0, 0.0, 51.84]], "symbols": "Ba O Ba O Ba O Ba O Ba O Ba O Ba O Ba O Ba O Ba O Ba O Ba O Ba O Ba O Ba O Ba O Ba O Ba O Ba O Ba O Ba O Ba O Ba O Ba O Ba O Ba O Ba O Ba O Cu O O Al Al Cu O O Cu O O Al Al Cu O O Cu O O Al Al Cu O O Cu O O Al Al Cu O O Cu O O Al Al Cu O O Cu O O Al Al Cu O O Cu O O Al Al Cu O O Cu O O Al Al Cu O O Cu O O Al Al Cu O O Cu O O Al Al Cu O O Cu O O Al Al Cu O O Cu O O Al Al Cu O O Cu O O Al Al Cu O O Cu O O Al Al Cu O O Cu O O Al Al Cu O O Cu O O Al Al Cu O O", "substrate_atoms": 56, "positions_from_the_learned_potential_A": [[-3.9, 7.8, 6.63], [-1.96, 5.84, 6.77], [-1.95, 5.85, 9.36], [-3.91, 7.81, 9.3], [-3.9, 7.8, 12.14], [-1.95, 5.85, 12.14], [-1.95, 5.85, 14.9], [-3.9, 7.8, 14.9], [-3.9, 7.8, 17.66], [-1.95, 5.85, 17.66], [-1.97, 5.87, 20.43], [-3.89, 7.81, 20.45], [-3.93, 3.96, 23.23], [-2.05, 5.87, 22.94], [-3.9, 11.7, 6.63], [-1.96, 9.74, 6.77], [-5.85, 5.85, 9.36], [3.89, 3.9, 9.3], [0.0, 0.0, 12.14], [-1.95, 9.75, 12.14], [-5.85, 5.85, 14.9], [0.0, 0.0, 14.9], [0.0, 0.0, 17.66], [-1.95, 9.75, 17.66], [-5.85, 5.85, 20.45], [-0.02, 0.03, 20.42], [-3.9, 7.8, 23.24], [-5.85, 5.86, 23.07], [-0.0, 3.9, 6.63], [-5.86, 9.74, 6.77], [1.95, 1.95, 9.36], [-0.01, 3.9, 9.3], [-0.0, 3.9, 12.14], [1.95, 1.95, 12.14], [1.95, 1.95, 14.9], [-0.0, 3.9, 14.9], [0.0, 3.9, 17.66], [1.95, 1.95, 17.66], [-5.83, 9.73, 20.42], [0.01, 3.91, 20.5], [-3.86, 11.65, 23.23], [-5.82, 9.71, 22.94], [-0.0, 7.8, 6.63], [1.95, 5.84, 6.77], [-1.95, 1.95, 9.36], [-0.01, 7.81, 9.3], [-3.9, 3.9, 12.14], [1.95, 5.85, 12.14], [-1.95, 1.95, 14.9], [-3.9, 3.9, 14.9], [-3.9, 3.9, 17.66], [1.95, 5.85, 17.66], [-1.94, 1.95, 20.44], [-3.87, 3.87, 20.41], [0.03, 3.9, 23.12], [-1.93, 1.97, 23.22], [-2.69, 9.03, 45.21], [-4.0, 10.33, 45.15], [-1.39, 7.72, 45.15], [-7.44, 7.92, 44.29], [-3.8, 4.28, 44.29], [-0.74, 3.18, 43.47], [0.55, 1.88, 43.55], [-2.04, 4.47, 43.56], [-5.62, 6.1, 42.59], [-6.9, 7.39, 42.59], [-4.33, 4.82, 42.59], [3.14, 3.19, 41.81], [-0.73, 7.06, 41.81], [-1.71, 2.2, 40.99], [-0.44, 0.92, 40.98], [-2.99, 3.48, 40.98], [-2.69, 9.03, 40.15], [-3.98, 10.32, 40.15], [-1.4, 7.74, 40.15], [0.23, 0.25, 39.32], [-3.67, 4.15, 39.32], [-0.74, 3.18, 38.49], [0.55, 1.9, 38.49], [-2.03, 4.46, 38.49], [-5.61, 6.1, 37.66], [-6.9, 7.38, 37.66], [-4.33, 4.82, 37.66], [3.16, 3.18, 36.83], [-0.74, 7.08, 36.83], [-1.71, 2.2, 36.0], [-0.43, 0.92, 36.0], [-3.0, 3.48, 36.0], [-2.69, 9.03, 35.17], [-3.98, 10.31, 35.17], [-1.4, 7.75, 35.17], [0.23, 0.25, 34.34], [-3.67, 4.15, 34.35], [-0.74, 3.18, 33.52], [0.55, 1.9, 33.51], [-2.03, 4.46, 33.52], [-5.61, 6.1, 32.68], [-6.9, 7.38, 32.69], [-4.33, 4.82, 32.69], [3.16, 3.18, 31.86], [-0.74, 7.08, 31.86], [-1.71, 2.2, 31.05], [-0.42, 0.91, 31.02], [-3.01, 3.49, 31.02], [-2.69, 9.03, 30.19], [-3.97, 10.3, 30.18], [-1.41, 7.74, 30.18], [-7.55, 8.03, 29.37], [-3.68, 4.17, 29.37], [-0.74, 3.18, 28.62], [0.54, 1.89, 28.56], [-2.03, 4.45, 28.56], [-5.62, 6.1, 27.72], [-6.91, 7.4, 27.65], [-4.32, 4.81, 27.65], [3.05, 3.3, 26.9], [-0.61, 6.96, 26.9], [-1.84, 2.08, 25.16], [-0.34, 0.82, 25.92], [-3.09, 3.56, 25.93], [-4.64, 7.08, 45.21], [-5.95, 8.38, 45.15], [-3.34, 5.77, 45.15], [-5.49, 9.87, 44.29], [-1.85, 6.23, 44.29], [1.21, 5.13, 43.47], [2.5, 3.83, 43.55], [-0.08, 6.42, 43.56], [-3.67, 8.05, 42.59], [-4.95, 9.34, 42.59], [-2.38, 6.77, 42.59], [1.19, 1.24, 41.81], [-2.68, 5.11, 41.81], [0.24, 4.15, 40.99], [1.51, 2.87, 40.98], [-1.04, 5.43, 40.98], [-4.64, 7.08, 40.15], [-5.93, 8.37, 40.15], [-3.35, 5.79, 40.15], [2.19, 2.2, 39.32], [-1.72, 6.1, 39.32], [1.21, 5.13, 38.49], [2.5, 3.85, 38.49], [-0.08, 6.41, 38.49], [-3.66, 8.05, 37.66], [-4.95, 9.33, 37.66], [-2.38, 6.77, 37.66], [1.21, 1.23, 36.83], [-2.69, 5.13, 36.83], [0.24, 4.15, 36.0], [1.52, 2.87, 36.0], [-1.05, 5.43, 36.0], [-4.64, 7.08, 35.17], [-5.93, 8.36, 35.17], [-3.35, 5.8, 35.17], [2.19, 2.2, 34.34], [-1.72, 6.1, 34.35], [1.21, 5.13, 33.52], [2.5, 3.85, 33.51], [-0.08, 6.41, 33.52], [-3.66, 8.05, 32.68], [-4.95, 9.33, 32.69], [-2.38, 6.77, 32.69], [1.21, 1.23, 31.86], [-2.69, 5.13, 31.86], [0.24, 4.15, 31.04], [1.52, 2.86, 31.02], [-1.05, 5.44, 31.02], [-4.64, 7.08, 30.18], [-5.92, 8.36, 30.18], [-3.36, 5.8, 30.18], [-5.6, 9.99, 29.36], [-1.73, 6.11, 29.37], [1.21, 5.13, 28.61], [2.5, 3.85, 28.57], [-0.07, 6.41, 28.57], [-3.67, 8.05, 27.66], [-4.96, 9.34, 27.59], [-2.37, 6.76, 27.6], [1.08, 1.34, 26.88], [-2.57, 4.99, 26.88], [0.26, 4.18, 26.18], [1.52, 2.87, 26.04], [-1.04, 5.44, 26.05]], "relaxed_positions_A": [[-3.9, 7.8, 6.63], [-1.96, 5.84, 6.77], [-1.95, 5.85, 9.36], [-3.91, 7.81, 9.3], [-3.9, 7.8, 12.14], [-1.95, 5.85, 12.14], [-1.95, 5.85, 14.9], [-3.9, 7.8, 14.9], [-3.9, 7.8, 17.66], [-1.95, 5.85, 17.66], [-1.97, 5.86, 20.41], [-3.9, 7.8, 20.5], [-3.94, 3.93, 23.22], [-2.04, 5.84, 22.94], [-3.9, 11.7, 6.63], [-1.96, 9.74, 6.77], [-5.85, 5.85, 9.36], [3.89, 3.9, 9.3], [0.0, 0.0, 12.14], [-1.95, 9.75, 12.14], [-5.85, 5.85, 14.9], [0.0, 0.0, 14.9], [0.0, 0.0, 17.66], [-1.95, 9.75, 17.66], [-5.85, 5.85, 20.44], [-0.03, 0.02, 20.46], [-3.91, 7.79, 23.16], [-5.87, 5.83, 23.07], [-0.0, 3.9, 6.63], [-5.86, 9.74, 6.77], [1.95, 1.95, 9.36], [-0.01, 3.9, 9.3], [0.0, 3.9, 12.14], [1.95, 1.95, 12.14], [1.95, 1.95, 14.9], [0.0, 3.9, 14.9], [0.0, 3.9, 17.66], [1.95, 1.95, 17.66], [-5.84, 9.73, 20.41], [0.01, 3.91, 20.5], [-3.87, 11.66, 23.22], [-5.86, 9.67, 22.94], [-0.0, 7.8, 6.63], [1.95, 5.84, 6.77], [-1.95, 1.95, 9.36], [-0.01, 7.81, 9.3], [-3.9, 3.9, 12.14], [1.95, 5.85, 12.14], [-1.95, 1.95, 14.9], [-3.9, 3.9, 14.9], [-3.9, 3.9, 17.66], [1.95, 5.85, 17.66], [-1.95, 1.95, 20.43], [-3.88, 3.87, 20.46], [0.01, 3.9, 23.11], [-1.95, 1.95, 23.24], [-2.68, 9.04, 45.22], [-3.99, 10.34, 45.16], [-1.38, 7.73, 45.16], [-7.43, 7.93, 44.3], [-3.79, 4.29, 44.3], [-0.73, 3.19, 43.48], [0.56, 1.89, 43.56], [-2.03, 4.48, 43.57], [-5.61, 6.11, 42.6], [-6.89, 7.39, 42.6], [-4.33, 4.83, 42.6], [3.15, 3.2, 41.82], [-0.72, 7.07, 41.82], [-1.71, 2.21, 41.0], [-0.43, 0.93, 40.99], [-2.99, 3.49, 40.99], [-2.68, 9.04, 40.15], [-3.97, 10.33, 40.15], [-1.39, 7.75, 40.16], [0.24, 0.26, 39.33], [-3.66, 4.16, 39.33], [-0.73, 3.19, 38.5], [0.55, 1.91, 38.49], [-2.02, 4.47, 38.5], [-5.61, 6.11, 37.67], [-6.89, 7.39, 37.67], [-4.32, 4.83, 37.67], [3.17, 3.19, 36.84], [-0.73, 7.09, 36.84], [-1.71, 2.21, 36.01], [-0.42, 0.93, 36.01], [-2.99, 3.49, 36.01], [-2.68, 9.04, 35.18], [-3.97, 10.32, 35.18], [-1.4, 7.76, 35.18], [0.24, 0.26, 34.35], [-3.66, 4.16, 34.35], [-0.73, 3.19, 33.52], [0.55, 1.91, 33.52], [-2.02, 4.47, 33.52], [-5.61, 6.11, 32.69], [-6.89, 7.39, 32.7], [-4.32, 4.83, 32.7], [3.17, 3.19, 31.87], [-0.73, 7.09, 31.87], [-1.71, 2.21, 31.04], [-0.42, 0.92, 31.03], [-3.0, 3.5, 31.04], [-2.68, 9.04, 30.19], [-3.96, 10.31, 30.2], [-1.4, 7.76, 30.2], [-7.54, 8.04, 29.37], [-3.67, 4.18, 29.37], [-0.72, 3.2, 28.63], [0.55, 1.9, 28.58], [-2.01, 4.46, 28.58], [-5.61, 6.11, 27.73], [-6.9, 7.4, 27.67], [-4.31, 4.82, 27.66], [3.05, 3.32, 26.91], [-0.6, 6.97, 26.91], [-1.84, 2.08, 25.19], [-0.35, 0.84, 25.96], [-3.07, 3.57, 25.96], [-4.63, 7.09, 45.22], [-5.94, 8.39, 45.16], [-3.33, 5.78, 45.16], [-5.48, 9.88, 44.3], [-1.84, 6.24, 44.3], [1.22, 5.14, 43.48], [2.51, 3.84, 43.56], [-0.08, 6.43, 43.57], [-3.66, 8.06, 42.6], [-4.94, 9.34, 42.6], [-2.38, 6.78, 42.6], [1.2, 1.25, 41.82], [-2.67, 5.12, 41.82], [0.25, 4.16, 41.0], [1.52, 2.88, 40.99], [-1.04, 5.44, 40.99], [-4.63, 7.09, 40.15], [-5.92, 8.38, 40.15], [-3.34, 5.8, 40.16], [2.19, 2.21, 39.33], [-1.71, 6.11, 39.33], [1.22, 5.14, 38.5], [2.51, 3.86, 38.49], [-0.07, 6.42, 38.5], [-3.66, 8.06, 37.67], [-4.94, 9.34, 37.67], [-2.37, 6.78, 37.67], [1.22, 1.24, 36.84], [-2.68, 5.14, 36.84], [0.24, 4.16, 36.01], [1.53, 2.88, 36.01], [-1.04, 5.44, 36.01], [-4.63, 7.09, 35.18], [-5.92, 8.37, 35.18], [-3.35, 5.81, 35.18], [2.19, 2.21, 34.35], [-1.71, 6.11, 34.35], [1.22, 5.14, 33.52], [2.51, 3.86, 33.52], [-0.07, 6.42, 33.52], [-3.66, 8.06, 32.69], [-4.94, 9.34, 32.7], [-2.37, 6.78, 32.7], [1.22, 1.24, 31.87], [-2.68, 5.14, 31.87], [0.24, 4.16, 31.05], [1.53, 2.87, 31.03], [-1.05, 5.45, 31.03], [-4.63, 7.09, 30.19], [-5.91, 8.37, 30.2], [-3.35, 5.81, 30.2], [-5.59, 10.0, 29.36], [-1.72, 6.13, 29.37], [1.21, 5.13, 28.63], [2.5, 3.86, 28.59], [-0.06, 6.42, 28.59], [-3.66, 8.06, 27.71], [-4.95, 9.35, 27.62], [-2.37, 6.77, 27.62], [1.08, 1.36, 26.88], [-2.56, 5.0, 26.89], [0.28, 4.2, 26.17], [1.54, 2.88, 26.07], [-1.03, 5.46, 26.07]], "largest_force_eV_per_A": 0.025}, "run_times": ["structure search with the learned potential PET-MAD and D3 (184 atoms): 411 s on 16 vCPUs (AMD EPYC).", "r²SCAN+rVV10 potentials and edges of a bulk crystal in our DFT code, 2 runs (2 to 8 atoms): 4 to 6 s each on 16 vCPUs (AMD EPYC, Intel Xeon).", "HSE06 band edges of a bulk crystal in our DFT code, 2 runs (2 to 8 atoms): 5 to 10 s each on 16 vCPUs (AMD EPYC, Intel Xeon).", "r²SCAN+rVV10 relaxation of a slab in our DFT code, 3 runs (56 to 184 atoms): 35 to 1,235 s each on 16 vCPUs (AMD EPYC).", "r²SCAN+rVV10 single point of a slab in our DFT code, 3 runs (56 to 184 atoms): 23 to 261 s each on 16 vCPUs (AMD EPYC, Intel Xeon)."]}